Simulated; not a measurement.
{"property": "nucleation of a metal on a surface: a small cluster, flat against heaped", "metal": "Nb", "atoms": 6, "substrate": "bare TaC(100)", "series": ["Nb clusters on bare TaC(100), by the number of atoms", "Clusters of 6 atoms on bare TaC(100), by the metal", "Clusters of 6 Nb atoms, by the substrate"], "slab": "The slab was cut from the bulk crystal, with 4 atomic layers. The lowest 2 are held at the bulk's places. Its cell has 104 atoms. ", "method": "Plane-wave PAW DFT, with a dipole correction, a 3×3 k-mesh and 0.15 eV of Gaussian smearing, from which the energies are extrapolated to none. r²SCAN+rVV10 (cutoff 450 eV) chose the structures. RPBE (420 eV) and PBEsol (420 eV) relaxed those again wherever they give a value, with no wider search. All are on r²SCAN+rVV10's lattice. In the DFT code each final energy had a search for lower electronic states with collinear spins, which doesn't try every magnetic order. There is no spin–orbit, zero-point or thermal term, and no vibrations were calculated. The free atom is in each method's lowest state, which needn't be the real atom's.", "search": "The learned potentials PET-MAD-S v1.6.0 and PET-OMat-S v1.0.0 (with D3) and a third one relaxed 490 random, grown and altered starts, and any that split or came within 4.3 Å of its periodic image was dropped. r²SCAN+rVV10 at 450 eV on a 2×2 k-mesh shifted off Γ began to relax 21 of their low structures, and went on with 4, of which 2 had the full settings. A potential also chose some of the relaxations' steps, but every structure here ends on DFT's own forces (at most 0.06 eV/Å, or 0.08 in the other relaxed methods).", "definitions": "A cluster is heaped if an atom sits on top of others, or stands over 1.2 Å above one and clearly further from the slab, so an upright one counts. Any other is called flat, and can be tilted, puckered or even three-dimensional. Either may be a saddle. One under which a bond of the slab has parted counts apart, as reacted. Reactions, alloying and defects weren't searched for. But for their difference, the energies are of the lower of flat and heaped, and a positive binding is a gain.", "known_errors": "This method missed our own marks against measurements. In r²SCAN+rVV10, dimers' binding on metals had a median error of 47% (0.09 eV; always guessing the measured median gives 34%), too strong in 6 of 14, with the right sign in 10 of 11 changes over 0.1 eV. Lone atoms' binding, nearly all on metals, had a median error of 26% (0.53 eV; always guessing the measured median gives 15%), too strong in 21 of 26, with the right sign in 48 of 62 changes over 0.1 eV. Whether the flat cluster of six is the lower gave the observed wetting in 50 of 59 pairs, and wrongly said 'wets' in 9 and 'does not wet' in 0, while guessing that metals alone are wetted gets 50. No nitride, silica or passivated face was among these. A search of twice the effort from another seed, on 25 random pairs of this sort, ended over 0.1 eV lower for 8 of 129 structures and as much higher for 1 (by at most 1.2 eV, or 11% of that one's binding against free atoms). It found 6 forms that the first hadn't, and missed 3. With a denser mesh (and a metal one layer thicker) or a wider sheet, the binding per atom of 12 clusters of four against free atoms moved by at most 0.09 eV (2%). Heaped less flat moved by at most 0.11 eV (10% of its mean size), but for one case whose new search missed the lowest heap, by 2.0 eV.", "doubts": ["Some of these results are doubtful; see the notes after them."], "energies_eV": {"heaped less flat, for the whole cluster (positive if flat is lower)": {"r²SCAN+rVV10": 1.13, "RPBE": 0.97, "PBEsol": 1.19}, "binding per atom, against lone adatoms": {"r²SCAN+rVV10": 1.59, "RPBE": 1.57, "PBEsol": 1.76}, "binding of the last atom, against a lone adatom": {"r²SCAN+rVV10": 2.36, "RPBE": 2.19, "PBEsol": 2.57}, "energy per atom over the bulk metal": {"r²SCAN+rVV10": 0.84, "RPBE": 0.85, "PBEsol": 0.86}, "binding per atom, against free atoms": {"r²SCAN+rVV10": 5.92, "RPBE": 5.53, "PBEsol": 6.84}, "binding against two clusters, of 4 and 2 atoms": {"r²SCAN+rVV10": 1.66, "RPBE": 1.39, "PBEsol": 1.53}, "binding against two clusters, of 3 and 3 atoms": {"r²SCAN+rVV10": 3.36, "RPBE": 3.06, "PBEsol": 3.28}}, "agreement_on_the_sign": {"heaped less flat, for the whole cluster (positive if flat is lower)": "all 3 methods agree", "binding per atom, against lone adatoms": "all 3 methods agree"}, "structures_in_r²SCAN+rVV10": {"surface_cell_ang": [[11.35, 0.0], [0.0, 11.35]], "flat": {"shape": "planar", "raised_atoms": 0, "distances_between_neighbours_ang": [2.51, 2.51, 2.66, 2.85, 2.85, 2.85, 2.85, 3.38, 3.38], "each_atom's_nearest_in_the_slab_ang": ["C 2.10", "C 2.19", "C 2.05", "C 2.05", "C 2.19", "C 2.10"], "heights_over_the_clean_slab's_highest_atom_but_H_ang": [1.98, 2.09, 1.96, 1.96, 2.09, 1.98], "largest_move_of_a_slab_atom_but_H_ang": 0.12, "bader_charge_e": 1.82, "atoms'_Hirshfeld_moments_muB": [0.5, 0.6, 0.5, 0.5, 0.6, 0.5], "moment_of_the_cell_muB": 3.2, "work_function_eV": 3.62, "binding_within_the_cluster_lifted_off_and_frozen_eV": 14.59, "binding_of_that_frozen_cluster_to_the_slab_eV": 20.91, "distance_to_its_periodic_image_ang": 4.8, "atoms_from_its_middle_ang": ["Nb 0.89 0.99 -0.03", "Nb -1.63 2.31 0.08", "Nb -3.34 0.47 -0.05", "Nb 3.34 -0.47 -0.05", "Nb 1.63 -2.31 0.08", "Nb -0.89 -0.99 -0.03"], "nearest_slab_atoms_ang": ["C -3.50 0.42 -2.10", "C 3.50 -0.42 -2.10", "C 0.90 1.32 -2.10", "C -0.90 -1.32 -2.10", "C -1.72 3.05 -1.98", "C 1.72 -3.05 -1.98", "Ta -1.31 0.87 -2.16", "Ta 1.31 -0.87 -2.16", "Ta 3.97 -2.67 -2.10", "Ta -3.97 2.67 -2.10", "Ta -3.11 -1.84 -2.13", "Ta 3.11 1.84 -2.13", "Ta -5.68 0.00 -2.12", "Ta 0.48 3.56 -2.11", "Ta -0.48 -3.56 -2.11"]}, "heaped": {"shape": "three-dimensional", "raised_atoms": 1, "distances_between_neighbours_ang": [2.47, 2.48, 2.5, 2.59, 2.65, 3.18, 3.19, 3.19, 3.29], "each_atom's_nearest_in_the_slab_ang": ["C 2.05", "C 2.05", "C 2.07", "C 2.06", "Ta 3.10", "C 2.08"], "heights_over_the_clean_slab's_highest_atom_but_H_ang": [1.99, 1.99, 2.02, 1.95, 3.09, 1.99], "largest_move_of_a_slab_atom_but_H_ang": 0.17, "bader_charge_e": 1.79, "atoms'_Hirshfeld_moments_muB": [0.0, 0.1, 0.0, 0.3, 0.0, 0.3], "moment_of_the_cell_muB": 0.8, "work_function_eV": 3.44, "binding_within_the_cluster_lifted_off_and_frozen_eV": 14.75, "binding_of_that_frozen_cluster_to_the_slab_eV": 19.61, "distance_to_its_periodic_image_ang": 5.0, "atoms_from_its_middle_ang": ["Nb 1.17 -2.41 -0.18", "Nb 2.94 0.23 -0.18", "Nb 0.25 1.94 -0.15", "Nb -1.61 -0.66 -0.22", "Nb 0.74 -0.23 0.92", "Nb -3.49 1.13 -0.18"], "nearest_slab_atoms_ang": ["C 2.90 0.21 -2.23", "C 1.15 -2.41 -2.23", "C -1.45 -0.68 -2.27", "C 0.30 1.96 -2.23", "C -4.08 1.07 -2.17", "Ta -1.91 1.60 -2.27", "Ta -3.70 -1.17 -2.26", "Ta 0.72 -0.23 -2.18", "Ta 5.08 0.65 -2.26", "Ta 3.41 -2.04 -2.26", "Ta 2.51 2.48 -2.26", "Ta 1.62 -4.63 -2.30", "Ta -1.08 -2.95 -2.27", "Ta -0.16 4.18 -2.31", "Ta -4.54 3.31 -2.31"]}}, "lone_adatom": {"binding_against_the_free_atom_eV": {"r²SCAN+rVV10": 4.33, "RPBE": 3.96, "PBEsol": 5.09}, "in_r²SCAN+rVV10": {"each_atom's_nearest_in_the_slab_ang": ["C 1.94"], "heights_over_the_clean_slab's_highest_atom_but_H_ang": [1.84], "largest_move_of_a_slab_atom_but_H_ang": 0.14, "bader_charge_e": 0.41, "atoms'_Hirshfeld_moments_muB": [0.0], "moment_of_the_cell_muB": 0.0, "work_function_eV": 3.18}}, "free_atom's_unpaired_electrons": {"r²SCAN+rVV10": 5.0, "RPBE": 5.0, "PBEsol": 5.0}, "bulk_metal_cohesive_energy_eV": {"r²SCAN+rVV10": 6.76, "RPBE": 6.39, "PBEsol": 7.7}, "clean_slab_in_r²SCAN+rVV10": {"work_function_eV": 3.57}, "other_runs": "Those of the lone adatom, the clean slab and the other references are in this pair's record of two atoms, and each smaller cluster's in its own.", "notes_on_the_results": {"doubts": ["The program questioned the state or energy of the flat cluster in r²SCAN+rVV10 (unconfirmed_state), the flat cluster in RPBE (unconfirmed_state) and the free atom in PBEsol (fractionally_occupied_shell)."]}, "run_times": ["relaxations with a learned potential, and not DFT, 5 runs (110 atoms): 1 to 29 s each on one shared H100.", "search for a cluster's structures on the learned potential PET-MAD-S v1.6.0 (110 atoms): 735 s on 8 vCPUs (AMD EPYC).", "search for a cluster's structures on the learned potential PET-OMat-S v1.0.0 (110 atoms): 360 s on 8 vCPUs (AMD EPYC).", "r²SCAN+rVV10 points of a first look at a cluster, in the DFT code, 11 runs (110 atoms): 12 to 18 s each on one H100.", "r²SCAN+rVV10 points of a first look at a cluster (first steps chosen on PET-OMat-S v1.0.0, corrected to them), in the DFT code, 4 runs (110 atoms): 18 to 25 s each on one H100.", "r²SCAN+rVV10 points of a first look at a cluster (first steps chosen on PET-MAD-S v1.6.0, corrected to them), in the DFT code, 6 runs (110 atoms): 21 to 22 s each on one H100.", "r²SCAN+rVV10 points that relax a cluster (first steps chosen on PET-MAD-S v1.6.0, corrected to them), in the DFT code, 2 runs (110 atoms): 17 to 22 s each on one H100.", "r²SCAN+rVV10 points that relax a cluster (first steps chosen on PET-OMat-S v1.0.0, corrected to them), in the DFT code (110 atoms): 22 s on one H100.", "r²SCAN+rVV10 points that relax a cluster, with the search for lower states (first steps chosen on PET-MAD-S v1.6.0, corrected to them), in the DFT code, 2 runs (110 atoms): 287 to 300 s each on one H100.", "RPBE points that relax a cluster, with the search for lower states (first steps chosen on PET-MAD-S v1.6.0, corrected to them), in the DFT code, 2 runs (110 atoms): 69 to 125 s each on one H100.", "PBEsol points that relax a cluster, with the search for lower states (first steps chosen on PET-MAD-S v1.6.0, corrected to them), in the DFT code, 2 runs (110 atoms): 60 to 65 s each on one H100.", "r²SCAN+rVV10 single points of a cluster lifted off its slab, with the search for lower states, in the DFT code, 2 runs (6 atoms): 38 to 44 s each on one H100."]}